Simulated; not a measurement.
{"film": "amorphous In–Ga–Zn oxide (In:Ga:Zn = 2:1:1)", "defect": "an oxygen vacancy", "series": "Oxygen vacancies in amorphous In–Ga–Zn oxide (In:Ga:Zn = 2:1:1), from site to site", "method": "Plane-wave PAW DFT in our DFT code, at the one k-point (¼, ¼, ¼) and at the film's own fixed lattice. r²SCAN found the structures, with the middle of a smooth cutoff at 330 eV in the searches and then at 540 eV. HSE06, DD-PBE0 and HISS are single points at those structures, at 510 eV. DD-PBE0 has 1/ε∞ = 0.267 of exact exchange, by the film's calculated ε∞, and HISS is a double range-separated hybrid. An even number of electrons was relaxed without spin, and then tested for a lower magnetic state in r²SCAN, but in the hybrids only at saddles with a narrow gap. \"HSE06, relaxed\" is no single point, but has each structure converged again in HSE06. At each charge DFT relaxed starting structures about the site, and for a full shell that stayed there a learned potential proposed more. The lowest form at the site was taken, which needn't be the lowest in the cell. Where hops were searched, it then settled, step by step, into any lower minimum that it reaches with its electrons kept, either over less than 0.2 eV or, if that minimum is no hop away, by a way no higher than its lowest hop. Values are for the settled form unless they say otherwise. A vacancy lies at that O site of the perfect film which is left over when all O are matched to those by the least movement, so it can move while trapped electrons stay on some of the same metals. An ionised one often settles at another site, and its main level then includes that move. Annealing, which wasn't done, would let an ionised one find lower sites and the glass close up further about it, and so raise its levels. A hop moves an O or H by over 1.5 Å to another site, or changes what an H is bonded to. It keeps any trapped electrons at every minimum and saddle on its way, and in r²SCAN has a barrier back of at least 0.15 eV. Its barrier is r²SCAN's highest saddle over the start, with no zero-point energy or correction for images. Where it has several, those within 0.1 eV of that one were tested too, and some lower ones, as where its prefactor is large. Its rate adds the waiting time over any of them that lengthens the wait by a quarter or more in some method. An untested one may still be the slowest. A rate is along that one way, and counts no time in any minimum but the start. A hop's end may fall further. A single hop may be undone, so these aren't the activation energies of diffusion. Climbing-image nudged elastic bands (NEBs) ran towards the likeliest neighbouring minima. A saddle was sought at each hump, and any that converged was relaxed down both sides, until saddles, or NEBs with no hump, joined the two ends, or a few rounds had run. The lowest hops found are given, with each sort of end in turn. Rates are from harmonic transition-state theory with quantum modes and no thermal expansion, times Skodje and Truhlar's tunnelling factor for a parabolic barrier. A prefactor is one saddle's rate divided by exp(−barrier/kT), so it includes the zero-point energy, which the barrier leaves out. Every method's rate has r²SCAN's prefactor, in which any other mode within 15 cm⁻¹ of zero counts as 15. The modes are the whole cell's, at the lower cutoff. Structures and charges are r²SCAN's. In, Ga and Zn count as bonded to O within 2.65, 2.35 and 2.5 Å, and to H within 2.45, 2.2 and 2.25. A bond to O is broken or made if it passes that by 0.15 Å on both sides. Coordinates are in Å from the O, the vacant site, the H or the middle of two H.", "film's_making": "The film is modelled by 8 cubic, periodic and stoichiometric cells of 171 atoms, with no surface and no hydrogen of their own. A learned potential cooled each from a melt, at 10 K/ps from 1,900 to 700 K, at no pressure. r²SCAN relaxed the cells to zero pressure, though a cube keeps a shear stress of about 1 GPa, and aged them: it put a vacancy (neutral, and +2) or a proton at each O, or a hydride beside each metal atom, relaxed, undid that and relaxed again, and kept any form that was over 0.04 eV lower with no O–O or metal–metal bond. A wider search can still find lower ones. A sputtered or ALD film isn't made so, and its structure may differ.", "known_errors": "At 34 sites r²SCAN's search was repeated with twice the effort and another seed. Of their 50 lowest barriers, 37 stayed within 0.05 eV. The rest moved by a median of 24%, and three several-fold, mostly as the defect began in another form. At the full cutoff and with opposite finite differences, 12 hops' r²SCAN prefactors moved by 0.08 of a decade (root mean square; 20%), but the harmonic approximation itself wasn't tested. Converged again in cells eight times as large, in r²SCAN at the lower cutoff, 61 barriers moved by 0.10 eV (root mean square; 12% of their mean), and most where the defect rearranges the film widely. Nine more had saddles whose filled level lay over r²SCAN's conduction edge or within 0.3 eV of it, and at least four of those ionised. Even with their electrons kept at the defect, the nine fell by 25% on average (17% in HSE06 at those structures), and two by over 75%. At the same structures, 31 r²SCAN barriers differed in VASP by 0.05 eV (root mean square; 6%). Against the RPA at the same structures, 36 barriers of defects with H were on average 12% lower in r²SCAN, and 7 to 8% in HSE06 and DD-PBE0, while HISS's scattered by 12%. For 24 of bare vacancies, the root mean square difference was 5% in HSE06 and DD-PBE0, 10% in r²SCAN and 14% in HISS. ", "lab_check": "We found no measured barrier or rate that is known to be this defect's, so these values are unchecked. Models of films' anneals and transistors' drift that were built on like calculations have missed their tests against measurements.", "cell": {"atoms": "In36 Ga18 Zn18 O99", "side_Å": 13.0, "film's_density_g/cm³": 6.1}, "site": "cell 3, site 80 (In2Ga), an O that was chosen at random, apart from its cell's others", "charges": [{"charge": "+2", "start": {"vacant_O_site_in_the_perfect_film,_which_isn't_the_chosen_one": {"its_metals_(and_how_many_O_each_has)": "Ga at 1.82 Å (4 O), Ga at 2.00 Å (5 O), In at 2.11 Å (6 O)", "Bader_charge_e": -1.31, "electron's_potential_energy_over_the_mean_at_O_eV": 0.3}}, "search": "20 relaxations at neighbouring places, 60 NEBs and 57 saddles", "hops": [{"hop": "the vacancy moves", "saddles_on_the_way": 1, "film's_change": {"furthest_move": "O by 1.56 Å", "move_over_0.5_Å": "7 O and 2 In", "bonds_broken": "4 In–O and 1 Zn–O", "bonds_made": "7 In–O, 2 Ga–O and 1 Zn–O"}, "saddle": {"its_unstable_mode_moves_most": "O", "moving_O's_metals": "Ga at 1.79 Å (4 O), Ga at 1.81 Å (4 O)", "atoms_within_3.5_Å_of_the_moving_O_xyz": "O 0.00 0.00 0.00; Ga -1.33 -1.20 -0.06; Ga 1.08 1.40 0.40; Zn 2.07 -0.50 -1.52; O 1.83 1.46 -1.35; O 0.86 -1.97 -1.67; O -0.23 2.68 0.52; In -2.15 1.89 -0.30; O -0.94 -2.53 1.08; O -2.88 -0.16 0.40; O -2.07 -1.78 -1.65; In 1.04 -2.97 0.73; O 2.36 1.45 1.67", "imaginary_wavenumber_cm⁻¹": 139}, "end": {"metals_about_the_emptied_site": "InGaZn"}, "end_over_the_start_eV": {"r²SCAN": 0.18, "HSE06": 0.4, "DD-PBE0": 0.44, "HISS": 0.75, "HSE06, relaxed": 0.39}, "barrier_eV": {"r²SCAN": 0.52, "HSE06": 0.61, "DD-PBE0": 0.62, "HISS": 0.69, "HSE06, relaxed": 0.58}, "barrier's_range_across_methods": {"eV": 0.17, "percent_of_their_mean": 28}, "zero-point_change_eV": -0.05, "rates": {"100 °C": {"prefactor_THz": 210.0, "log10_of_the_rate_per_second": {"r²SCAN": 7.3, "HSE06": 6.1, "DD-PBE0": 6.0, "HISS": 5.0, "HSE06, relaxed": 6.5}, "range_in_decades": 2.3}, "250 °C": {"prefactor_THz": 190.0, "log10_of_the_rate_per_second": {"r²SCAN": 9.3, "HSE06": 8.4, "DD-PBE0": 8.3, "HISS": 7.7, "HSE06, relaxed": 8.7}, "range_in_decades": 1.6}, "400 °C": {"prefactor_THz": 180.0, "log10_of_the_rate_per_second": {"r²SCAN": 10.4, "HSE06": 9.7, "DD-PBE0": 9.6, "HISS": 9.1, "HSE06, relaxed": 9.9}, "range_in_decades": 1.2}}, "notes": ["In HISS there is little or no barrier back, so the end wouldn't last."]}, {"hop": "the vacancy moves", "saddles_on_the_way": 1, "film's_change": {"furthest_move": "O by 2.79 Å", "move_over_0.5_Å": "16 O, 2 Zn and 5 In", "bonds_broken": "6 In–O, 1 Ga–O and 5 Zn–O", "bonds_made": "8 In–O, 4 Ga–O and 4 Zn–O"}, "saddle": {"its_unstable_mode_moves_most": "O", "moving_O's_metals": "Ga at 1.84 Å (4 O), In at 2.17 Å (5 O)", "atoms_within_3.5_Å_of_the_moving_O_xyz": "O 0.00 0.00 0.00; Ga -1.53 -0.39 0.95; In -0.99 -0.28 -1.90; Zn 1.99 0.79 -1.33; Ga 1.14 1.91 1.57; O -2.55 -0.92 -0.52; O 0.99 0.35 2.58; O 0.99 -0.44 -2.61; In 0.99 -1.71 2.10; O 1.64 2.40 -0.18; O -1.13 -1.66 2.16; In 1.53 -2.22 -1.45; O 2.49 -1.94 0.58; O -0.81 1.71 -2.65; O -2.82 0.82 1.57; O -0.42 -2.96 -1.70", "imaginary_wavenumber_cm⁻¹": 51}, "end": {"metals_about_the_emptied_site": "In3Zn"}, "end_over_the_start_eV": {"r²SCAN": 0.42, "HSE06": 0.66, "DD-PBE0": 0.73, "HISS": 1.19, "HSE06, relaxed": 0.68}, "barrier_eV": {"r²SCAN": 1.14, "HSE06": 1.36, "DD-PBE0": 1.43, "HISS": 1.9, "HSE06, relaxed": 1.37}, "barrier's_range_across_methods": {"eV": 0.76, "percent_of_their_mean": 53}, "zero-point_change_eV": -0.17, "rates": {"100 °C": {"prefactor_THz": 32000.0, "log10_of_the_rate_per_second": {"r²SCAN": 1.1, "HSE06": -1.9, "DD-PBE0": -2.8, "HISS": -9.2, "HSE06, relaxed": -2.0}, "range_in_decades": 10.3}, "250 °C": {"prefactor_THz": 16000.0, "log10_of_the_rate_per_second": {"r²SCAN": 5.2, "HSE06": 3.1, "DD-PBE0": 2.4, "HISS": -2.1, "HSE06, relaxed": 3.0}, "range_in_decades": 7.4}, "400 °C": {"prefactor_THz": 12000.0, "log10_of_the_rate_per_second": {"r²SCAN": 7.5, "HSE06": 5.9, "DD-PBE0": 5.3, "HISS": 1.8, "HSE06, relaxed": 5.8}, "range_in_decades": 5.7}}, "notes": ["Its prefactor is unusually large, as the modes are much softer at the saddle. The harmonic rate may be too high."]}, {"hop": "the vacancy moves", "saddles_on_the_way": 1, "film's_change": {"furthest_move": "O by 2.12 Å", "move_over_0.5_Å": "7 O, 2 Zn, 2 In and 1 Ga", "bonds_broken": "4 In–O, 1 Ga–O and 3 Zn–O", "bonds_made": "7 In–O and 2 Zn–O"}, "saddle": {"its_unstable_mode_moves_most": "O", "moving_O's_metals": "Ga at 1.79 Å (4 O), In at 2.01 Å (5 O)", "atoms_within_3.5_Å_of_the_moving_O_xyz": "O 0.00 0.00 0.00; Ga 0.18 -0.54 1.69; In 0.58 -0.78 -1.76; O -1.58 0.28 1.94; O -2.09 1.35 -0.65; In -0.97 2.29 1.02; O 2.32 -1.65 -0.01; O 0.55 1.19 -2.56; In -2.80 -0.58 0.37; O 1.81 0.09 2.48; O 0.29 -2.21 2.31; Zn -1.30 1.82 -2.36; O -1.09 -1.47 -2.86; Zn 3.47 -0.16 -0.11; O 3.02 1.74 0.07", "imaginary_wavenumber_cm⁻¹": 126}, "end": {"metals_about_the_emptied_site": "In3Ga"}, "end_over_the_start_eV": {"r²SCAN": 1.11, "HSE06": 1.37, "DD-PBE0": 1.43, "HISS": 1.82, "HSE06, relaxed": 1.36}, "barrier_eV": {"r²SCAN": 1.48, "HSE06": 1.6, "DD-PBE0": 1.63, "HISS": 1.82, "HSE06, relaxed": 1.6}, "barrier's_range_across_methods": {"eV": 0.34, "percent_of_their_mean": 21}, "zero-point_change_eV": -0.08, "rates": {"100 °C": {"prefactor_THz": 2600.0, "log10_of_the_rate_per_second": {"r²SCAN": -4.6, "HSE06": -6.2, "DD-PBE0": -6.6, "HISS": -9.2, "HSE06, relaxed": -6.1}, "range_in_decades": 4.6}, "250 °C": {"prefactor_THz": 2100.0, "log10_of_the_rate_per_second": {"r²SCAN": 1.0, "HSE06": -0.1, "DD-PBE0": -0.4, "HISS": -2.2, "HSE06, relaxed": 0.0}, "range_in_decades": 3.3}, "400 °C": {"prefactor_THz": 1900.0, "log10_of_the_rate_per_second": {"r²SCAN": 4.2, "HSE06": 3.3, "DD-PBE0": 3.1, "HISS": 1.6, "HSE06, relaxed": 3.3}, "range_in_decades": 2.5}}, "notes": ["In HISS there is little or no barrier back, so the end wouldn't last.", "Its prefactor is unusually large, as the modes are much softer at the saddle. The harmonic rate may be too high."]}]}, {"charge": "0", "start": {"vacant_O_site_in_the_perfect_film": {"its_metals_(and_how_many_O_each_has)": "Ga at 1.90 Å (4 O), In at 2.12 Å (5 O), In at 2.14 Å (6 O)", "Bader_charge_e": -1.29, "electron's_potential_energy_over_the_mean_at_O_eV": -0.25}, "trapped_electrons": {"of_the_highest_filled_level": "In with 5 O has 20% (and gains 0.55 e), In with 4 O has 20% (and gains 0.56 e)", "closest_of_those_metals": "In–In at 3.18 Å, against 3.98 in the perfect film"}}, "search": "13 relaxations at neighbouring places, 16 NEBs and 18 saddles", "ionising": "It can give electrons to the conduction band. In r²SCAN the lowest such way found has its top 0.31 eV over the start. That is only an upper bound, and has no rate, since the band lies well over its true edge at this k-point. That way is lower than any hop that was found at this charge, so in r²SCAN it would probably ionise first.", "hops": [{"hop": "the vacancy moves", "saddles_on_the_way": 1, "film's_change": {"furthest_move": "O by 3.18 Å", "move_over_0.5_Å": "2 O", "bonds_broken": "2 In–O and 1 Ga–O", "bonds_made": "2 In–O"}, "saddle": {"its_unstable_mode_moves_most": "O", "moving_O's_metals": "Ga at 1.87 Å (4 O), In at 2.00 Å (4 O)", "atoms_within_3.5_Å_of_the_moving_O_xyz": "O 0.00 0.00 0.00; Ga 0.25 1.38 -1.25; In 0.92 -1.68 -0.56; O 1.97 0.82 -1.65; O -1.44 1.27 2.14; O 0.89 2.77 -0.02; In -2.36 0.39 -1.90; O -1.61 -2.79 -0.11; In -1.28 3.00 1.06", "imaginary_wavenumber_cm⁻¹": 176}, "end": {"trapped_electrons": {"of_the_highest_filled_level": "In with 4 O has 18% (and gains 0.59 e), Ga with 3 O has 18% (and gains 0.59 e)", "closest_of_those_metals": "In–Ga at 2.61 Å, against 3.19 in the perfect film"}, "metals_about_the_emptied_site": "In2Ga"}, "end_over_the_start_eV": {"r²SCAN": 0.02, "HSE06": 0.02, "DD-PBE0": -0.01, "HISS": -0.15, "HSE06, relaxed": 0.03}, "barrier_eV": {"r²SCAN": 1.86, "HSE06": 1.99, "DD-PBE0": 2.07, "HISS": 2.24, "HSE06, relaxed": 1.99}, "barrier's_range_across_methods": {"eV": 0.38, "percent_of_their_mean": 19}, "zero-point_change_eV": -0.04, "rates": {"100 °C": {"prefactor_THz": 390.0, "log10_of_the_rate_per_second": {"DD-PBE0": -13.3, "HISS": -15.6, "HSE06, relaxed": -12.2}, "range_in_decades": 3.4}, "250 °C": {"prefactor_THz": 360.0, "log10_of_the_rate_per_second": {"DD-PBE0": -5.4, "HISS": -7.0, "HSE06, relaxed": -4.6}, "range_in_decades": 2.4}, "400 °C": {"prefactor_THz": 350.0, "log10_of_the_rate_per_second": {"DD-PBE0": -0.9, "HISS": -2.2, "HSE06, relaxed": -0.3}, "range_in_decades": 1.9}}, "notes": ["At the saddle, in r²SCAN and HSE06, the highest filled level lies over the conduction edge or within 0.3 eV of it, so in a larger cell the band may take its electrons."]}]}], "note_on_the_runs": "A run of rough relaxations has up to four, with the time of all and the steps of the longest.", "run_times": ["rough r²SCAN relaxations of a search, in our DFT code, 7 runs (170 atoms): 72 to 509 s each on 8 vCPUs (AMD EPYC).", "rough r²SCAN bands, with their saddles and descents, in our DFT code, 76 runs (170 atoms): 144 to 2,438 s each on 8 vCPUs (AMD EPYC, Intel Xeon).", "rough r²SCAN relaxations of a search, in our DFT code, 4 runs (170 atoms): 137 to 1,569 s each on 4 vCPUs (AMD EPYC, Intel Xeon).", "r²SCAN saddle search and single point, in our DFT code, 5 runs (170 atoms): 227 to 576 s each on 8 vCPUs (AMD EPYC, Intel Xeon).", "single points in HSE06, DD-PBE0, HISS, with the search for lower states, in our DFT code, 7 runs (170 atoms): 41 to 117 s each on one H100.", "HSE06 saddle search and single point, in our DFT code, 3 runs (170 atoms): 32 to 41 s each on one H100.", "r²SCAN relaxation and single point, in our DFT code, 4 runs (170 atoms): 197 to 321 s each on 8 vCPUs (AMD EPYC, Intel Xeon).", "HSE06 relaxation and single point, in our DFT code, 3 runs (170 atoms): 28 to 35 s each on one H100.", "the whole cell's rough r²SCAN force constants, by finite differences, in our DFT code, 4 runs (170 atoms): 189 to 223 s each on one H100.", "HSE06 saddle search and single point, in our DFT code (170 atoms): 32 s on one H200.", "single points in HSE06, DD-PBE0, HISS, with the search for lower states, in our DFT code (170 atoms): 50 s on one H200.", "HSE06 relaxation and single point, in our DFT code (170 atoms): 22 s on one H200.", "the whole cell's rough r²SCAN force constants, by finite differences, in our DFT code, 2 runs (170 atoms): 169 to 173 s each on one H200."]}